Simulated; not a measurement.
{"formula": "Fr2PdC2", "space_group": "P-3m1", "property": "relaxed structure and formation energy", "method": {"name": "r²SCAN", "program": "dft", "known_error": "On alloys and other crystals with few anions or none in our tests, it missed measured formation enthalpies by 0.05 eV per atom and volumes by 1.5% on average."}, "notes": ["A learned potential took the relaxation's first steps, and DFT finished it. No distortion of lower symmetry was looked for, except any that an order of spins or orbitals brings, so the crystal may be unstable against one.", "The values with spin–orbit coupling rest on a further run, with no atom moved. All the others leave it out.", "The hull is built from a list of measured and predicted phases of these elements, in the same method. Most of those were relaxed by a learned potential and then loosely by DFT, which in a few left the potential's cell as it was.", "Our list of phases has no other structure of this formula, so none was compared.", "Nearly all the compounds of Fr from which the hull is built are copies of like elements' compounds, so a missing competing phase is likelier than usual.", "Francium has no stable isotope, so this crystal is radioactive.", "In an intermetallic compound, boride, carbide or silicide of a transition metal, the gap in r²SCAN can be too wide as well as too narrow."], "structure": {"cell": {"a": 5.806, "c": 5.283}, "sites": [["Fr", "2d", "1/3", "2/3", 0.2685], ["Pd", "1a", 0, 0, 0], ["C", "2c", 0, 0, 0.3805]], "relaxed_in": "r²SCAN", "before_relaxation": {"source": "a guess, made by putting other elements into another crystal's structure, with its cell estimated from like compounds, by learned potentials and a fit to DFT's volumes", "space_group": "P-3m1", "cell": {"a": 5.767, "c": 5.327}, "sites": [["Fr", "2d", "1/3", "2/3", 0.2828], ["Pd", "1a", 0, 0, 0], ["C", "2c", 0, 0, 0.3803]]}}, "values": {"formation_energy_eV_per_atom": 0.004, "energy_above_hull_meV_per_atom": 45, "band_gap_eV": 1.87, "gap_is_direct": false, "least_direct_gap_eV": 1.92, "density_g_per_cm3": 6.21, "volume_Å3_per_atom": 30.84, "magnetic_order": "none", "formation_energy_with_spin_orbit_eV_per_atom": -0.001, "band_gap_with_spin_orbit_eV": 1.78, "least_direct_gap_with_spin_orbit_eV": 1.84, "dimensions_of_bonding": 3, "is_polar": false, "nearest_neighbours_Å": {"C–C": 1.26, "Pd–C": 2.01, "Fr–C": 3.4}, "neighbours": {"Fr": "6 C (3 at 3.40 and 3 at 3.83 Å) and 3 Pd at 3.64 Å", "Pd": "2 C at 2.01 Å (180° apart)", "C": "1 C at 1.26 Å, 1 Pd at 2.01 Å (C–C–Pd 180°) and 6 Fr (3 at 3.40 and 3 at 3.83 Å)"}, "lowest_mixture_of_other_formulas": [{"formula": "FrC8", "space_group": "Fddd", "share_of_atoms": 0.45, "formation_energy_eV_per_atom": -0.065, "structure_is_by_analogy": true}, {"formula": "Fr2Pd3", "space_group": "C2/m", "share_of_atoms": 0.333, "formation_energy_eV_per_atom": -0.036, "structure_is_by_analogy": true}, {"formula": "Fr", "share_of_atoms": 0.217}], "energy_above_that_mixture_meV_per_atom": 45}, "notes_on_the_results": {"notes": ["The formation energy is relative to bcc Fr (a calculated form, as the solid has never been made), fcc Pd (ferromagnetic in r²SCAN, unlike the real metal; the moments lower that metal by about 10 meV per Pd atom) and graphite.", "The relaxed crystal is itself among the listed phases, one built by analogy with a form of Cs₂PdC₂.", "No moments survive from a start with parallel spins.", "The band gap is indirect, from L to A. The least direct gap lies at L."]}, "run_times": {"relaxation_and_ground_state": ["The learned potential PET-MAD, first guess at the structure, which DFT may not use (5 atoms): 12 s on 4 vCPUs (Intel Xeon).", "r²SCAN single point, 3 runs (5 atoms): from 8 s (48 k-points) to 19 s (80 k-points, spin-polarised) on 4 vCPUs (Intel Xeon), summing to 40 s.", "r²SCAN relaxation (5 atoms, 80 k-points, 5 steps): 30 s on 4 vCPUs (Intel Xeon).", "r²SCAN single point with band energies, 2 runs (5 atoms, 80 k-points): 9 s (bands at 9 k-points) and 16 s (bands at 53 k-points) on 4 vCPUs (Intel Xeon).", "r²SCAN+SOC single point with band energies (5 atoms, 48 k-points, bands at 8 k-points): 40 s on 4 vCPUs (Intel Xeon).", "Together these used 9.8 vCPU-minutes."]}}